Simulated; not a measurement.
{"material": "Pnma NiGe(001) on R-3c Al₂O₃(01-12)", "family": "metals on semiconductors and insulators", "design": {"substrate": "Al2O3", "film": "NiGe", "fit": 1}, "method": "One abrupt interface between two stoichiometric slabs in vacuum, at 0 K, with the film strained to the substrate. Indices are on the axes of each space group's standard setting. Each crystal was relaxed beforehand in r²SCAN+rVV10 in VASP. The learned potential PET-MAD ranked its faces and endings, and with D3 chose the arrangement, and but for magnetic metals and some other magnets set the film's thinning and inner displacements and each slab's far face, which DFT holds as they are. r²SCAN+rVV10 in our DFT code (PAW, 480 eV, dipole correction) relaxed up to 6 Å on each side of the interface, and the same atoms of each slab alone, for up to three pairs of endings. The values are those of the pair with the highest work of separation less the cost of its two cuts, which is the potential's less what the bare slabs gain in DFT. Band edges are those of the unstrained bulk crystals in HSE06, plus any spin–orbit shift from r²SCAN in VASP, lined up by the atoms' potentials in each slab's middle, and followed to the interface along any field there.", "check_against_measurements": {"summary": "The barriers were compared with published measurements on 249 pairs, whatever face was measured and with a pair's two barriers related by its measured gap, and were 0.45 eV off for electrons and 0.53 for holes (root mean square), with the largest misses on wide gaps. Their differences between two substrates under one metal beat predicting none, though for electrons only narrowly without the gaps of over 5 eV, but those between two metals on one substrate didn't: they were 0.44 eV off against 0.38, though 70% of those measured at 0.2 eV or more had the right sign. The works were compared with those of 62 pairs, mostly from liquid drops on ceramics or glass and then raised by 28% (the median by which the solid metals' calculated surface energies exceed their liquids' measured surface tensions), and were 0.76 J/m² too high on average, most of all on nitrides, SiC and diamond, and their differences were worse than predicting none (1.04 against 0.54 J/m²). The dipole is unchecked. Where two metals' barriers were calculated to differ by 0.65 eV or more, the measured difference was typically a third of that, so a ranking of metals is the calculation's, and may not hold in real contacts. The 25 electron barriers that were calculated at 0.6 eV or less, with 1.5 eV or more for holes, were 0.5 eV too low on average. About a fifth of the library was added after this comparison: most of its magnets, ordered alloys and semimetals, every crystal of over 24 atoms, and those with Pr, Nd or a noble gas. Eleven electron barriers with those metals, seven of them Cr's, were then 0.77 eV off, or 0.43 without Cr on BN, which was 2.2 eV too low. Three more were stopped unfinished.", "properties": {"electron barrier": {"bar": "missed, with an error in a change of substrate of 0.63 eV, against a bar of 0.40 and 1.31 for predicting no change", "least_change_taken_as_resolved": "0.65 eV"}, "hole barrier": {"bar": "missed, with an error in a change of substrate of 0.80 eV, against a bar of 0.40 and 1.71 for predicting no change", "least_change_taken_as_resolved": "0.8 eV"}}, "failed": {"a barrier's change between two metals on one substrate": "an error of 0.44 eV, against a bar of 0.40 and 0.38 for predicting no change", "work of separation": "an error in a change of 1.04 J/m², against a bar of 0.45 and 0.54 for predicting no change"}}, "known_limit": "Against measurements of liquid metals on crystals with a gap, this method's works of separation did worse than predicting no change. They are those of ideal, clean faces, and can be many times the measured ones, above all on diamond, SiC and nitrides. Our DFT code often warns that a k-mesh, which is shifted off Γ, lacks the crystal's symmetry. For 107 bulk crystals with that warning, the HSE06 gaps were within 0.1 eV of VASP's. Its effect on the slabs is untested.", "warnings": ["Nothing tests how far the two crystals would react in time, or whether this interface could be grown. Other faces, endings or oxygen contents can give very different values."], "substrate": {"formula": "Al2O3", "space_group": "R-3c", "lattice_lengths_A": [4.749, 4.749, 12.952], "face": "(01-12)", "cells_in_the_ending": 1, "outer_planes_before_relaxing": "O₂, Al₂ at 0.4 Å, O₂ at 1.1 Å, Al₂ at 1.8 Å", "on_the_relaxed_bare_face": "each element's outermost atom lies at a depth of 0.0 Å for O and 0.4 Å for Al", "hse06_gap_eV": 8.2, "r2scan_rvv10_gap_without_spin_orbit_coupling_eV": 7.18, "spin_orbit_coupling_included": false, "bare_ionisation_energy_eV": 8.27, "bare_electron_affinity_eV": 0.07}, "film": {"formula": "NiGe", "space_group": "Pnma", "lattice_lengths_A": [5.315, 3.426, 5.777], "face": "(001)", "cells_in_the_ending": 1, "outer_planes_before_relaxing": "Ge, Ni at 0.6 Å, Ni at 1.3 Å, Ge at 1.9 Å", "on_the_relaxed_bare_face": "each element's outermost atom lies at a depth of 0.0 Å for Ge and 0.7 Å for Ni", "note": "The lattice lengths are the unstrained crystal's, and the bare levels the strained film's.", "bare_work_function_eV": 4.57}, "fit": "4 cells of NiGe(001) on 3 of Al₂O₃(01-12), with [010] along [20-2-1], in 72.9 Å² and 214 atoms; the film is strained by +4.2% and −4.0% in the plane and +0.4% along its normal", "values": {"electron_barrier_eV": 3.72, "hole_barrier_eV": 4.47, "work_of_separation_J_per_m2": 0.9, "shortest_distance_across_A": 1.92, "interface_dipole_eV": 0.77}, "standard_errors": {}, "definitions": {"electron_barrier_eV": "The substrate's conduction edge less the Fermi level.", "hole_barrier_eV": "The Fermi level less the substrate's valence edge.", "work_of_separation_J_per_m2": "The energy to part the interface into two relaxed slabs, with the film still strained.", "shortest_distance_across_A": "The shortest distance between an atom of the substrate and one of the film.", "interface_dipole_eV": "How far joining raises the film's levels against the substrate's, from where a common vacuum level puts them."}, "search": ["the learned potential PET-MAD, with D3's dispersion, relaxed 32 placings, and has a work of separation of 0.97 J/m² for this one", "Al₂O₃ ends, before relaxing and in one cell of its face, in O₂, Al₂ at 0.4 Å, O₂ at 1.1 Å, Al₂ at 1.8 Å", "NiGe ends, before relaxing and in one cell of its face, in Ge, Ni at 0.6 Å, Ni at 1.3 Å, Ge at 1.9 Å"], "other_endings": [], "bonding": "shortest distance across 1.92 Å (Ge–O, the film's atom first); contacts within 1.17 times their covalent radii and 0.7 Å of both atoms' shortest: Ge–O 4.1 per nm² at 1.92–1.97 Å, Ni–O 1.4 per nm² at 2.13 Å, Ni–Al 2.7 per nm² at 2.66–2.79 Å", "structure": {"cell_A": [[4.749, 5.115, 0.0], [-9.498, 5.115, 0.0], [0.0, 0.0, 43.2]], "symbols": "O O Al Al O O Al Al O O O O Al Al O O Al Al O O O O Al Al O O Al Al O O O O Al Al O O Al Al O O O O Al Al O O Al Al O O O O Al Al O O Al Al O O O O Al Al O O Al Al O O O O Al Al O O Al Al O O O O Al Al O O Al Al O O O O Al Al O O Al Al O O O O Al Al O O Al Al O O O O Al Al O O Al Al O O O O Al Al O O Al Al O O O O Al Al O O Al Al O O O O Al Al O O Al Al O O Ge Ni Ni Ge Ge Ni Ni Ge Ge Ni Ni Ge Ge Ni Ni Ge Ge Ni Ni Ge Ge Ni Ni Ge Ge Ni Ni Ge Ge Ni Ni Ge Ge Ni Ni Ge Ge Ni Ni Ge Ge Ni Ni Ge Ge Ni Ni Ge Ge Ni Ni Ge Ge Ni Ni Ge Ge Ni Ni Ge Ge Ni Ni Ge", "substrate_atoms": 150, "positions_from_the_learned_potential_A": [[-1.61, 6.13, 7.56], [-5.51, 3.57, 7.56], [-0.13, 5.24, 7.97], [-2.24, 7.79, 7.97], [-3.3, 9.27, 8.48], [-3.82, 6.71, 8.48], [-2.39, 5.59, 9.25], [-4.73, 8.15, 9.25], [-5.48, 4.85, 9.7], [-1.64, 7.41, 9.7], [-4.01, 8.23, 10.98], [-3.11, 5.68, 10.98], [-2.37, 7.46, 11.36], [-4.75, 4.91, 11.36], [-0.92, 6.35, 12.07], [-6.2, 3.79, 12.07], [-4.75, 7.79, 12.78], [-2.37, 5.23, 12.78], [-3.1, 7.02, 13.13], [-4.02, 9.58, 13.13], [-1.65, 5.32, 14.48], [-0.73, 7.88, 14.48], [-4.75, 4.55, 14.83], [-2.37, 7.11, 14.83], [-3.29, 8.55, 15.54], [-3.83, 6.0, 15.54], [-7.12, 4.88, 16.25], [-4.75, 7.44, 16.25], [-5.48, 4.11, 16.61], [-1.65, 6.67, 16.61], [-4.02, 7.53, 17.95], [-7.85, 4.97, 17.95], [-2.37, 6.76, 18.31], [-4.75, 4.2, 18.31], [-0.91, 5.65, 19.01], [-1.45, 8.2, 19.01], [-4.74, 7.08, 19.71], [-7.12, 4.52, 19.71], [-3.09, 6.32, 20.09], [-4.03, 8.88, 20.1], [-6.41, 4.6, 21.41], [-0.68, 7.17, 21.4], [-4.75, 3.81, 21.81], [-2.31, 6.41, 21.77], [-3.29, 7.83, 22.49], [-3.85, 5.26, 22.55], [-7.08, 4.16, 23.14], [-4.76, 6.78, 23.15], [-5.55, 3.31, 23.54], [-1.63, 5.9, 23.46], [-6.36, 6.13, 7.56], [-5.51, 8.69, 7.56], [-4.88, 5.24, 7.97], [-6.99, 7.79, 7.97], [1.44, 4.15, 8.48], [0.93, 1.6, 8.48], [-7.14, 5.59, 9.25], [0.02, 3.03, 9.25], [4.01, 4.85, 9.7], [-6.39, 7.41, 9.7], [0.74, 3.12, 10.98], [-7.86, 5.68, 10.98], [-7.12, 7.46, 11.36], [-4.75, 10.02, 11.36], [-5.67, 6.35, 12.07], [3.29, 3.79, 12.07], [0.0, 2.68, 12.78], [-7.12, 5.23, 12.78], [1.65, 1.91, 13.13], [0.73, 4.47, 13.13], [-6.4, 5.32, 14.48], [-5.48, 7.88, 14.48], [-4.75, 9.67, 14.83], [-7.12, 7.11, 14.83], [1.45, 3.44, 15.54], [-8.58, 6.0, 15.54], [2.37, 4.88, 16.25], [0.0, 2.32, 16.25], [-5.48, 9.23, 16.61], [-6.4, 6.67, 16.61], [0.73, 2.41, 17.95], [1.65, 4.97, 17.95], [-7.12, 6.76, 18.31], [-4.75, 9.32, 18.31], [-5.67, 5.64, 19.01], [-6.2, 8.2, 19.02], [-0.01, 1.97, 19.73], [2.38, 4.53, 19.72], [-7.86, 6.31, 20.1], [0.74, 3.77, 20.09], [3.1, 4.62, 21.41], [-5.48, 7.13, 21.38], [-4.78, 8.97, 21.8], [-7.11, 6.4, 21.77], [1.47, 2.7, 22.57], [-8.54, 5.27, 22.59], [2.45, 4.14, 23.25], [0.01, 1.65, 23.21], [-5.49, 8.44, 23.46], [-6.32, 5.88, 23.55], [-1.61, 1.02, 7.56], [-0.77, 3.57, 7.56], [-0.13, 0.12, 7.97], [-2.24, 2.68, 7.97], [-3.3, 4.15, 8.48], [0.93, 6.71, 8.48], [2.36, 5.59, 9.25], [-4.73, 3.03, 9.25], [-0.73, 4.85, 9.7], [-1.64, 2.29, 9.7], [-4.01, 3.12, 10.98], [1.64, 5.68, 10.98], [-2.37, 2.35, 11.36], [-0.0, 4.91, 11.36], [-0.92, 1.23, 12.07], [-1.45, 3.79, 12.07], [-4.75, 2.68, 12.78], [2.37, 5.23, 12.78], [-3.1, 1.91, 13.13], [-4.02, 4.47, 13.13], [3.1, 5.32, 14.48], [-0.73, 2.76, 14.48], [-0.0, 4.55, 14.83], [-2.37, 2.0, 14.83], [-3.29, 3.44, 15.54], [0.92, 6.0, 15.54], [-2.37, 4.88, 16.25], [0.0, 7.44, 16.25], [-0.73, 4.11, 16.61], [-1.65, 1.56, 16.61], [-4.02, 2.41, 17.95], [-3.1, 4.97, 17.95], [-2.37, 1.64, 18.31], [-0.0, 4.2, 18.31], [-0.92, 0.53, 19.02], [-1.46, 3.08, 19.01], [0.01, 7.09, 19.71], [-2.38, 4.53, 19.7], [1.65, 6.32, 20.09], [-4.01, 3.77, 20.1], [-1.65, 4.59, 21.37], [-0.72, 2.05, 21.43], [0.01, 3.88, 21.77], [-2.39, 1.3, 21.8], [-3.29, 2.73, 22.64], [0.95, 5.28, 22.59], [-2.35, 4.26, 23.14], [-0.06, 6.74, 23.33], [-0.76, 3.42, 23.47], [3.15, 5.94, 23.49], [-6.1, 8.1, 35.64], [1.19, 2.79, 35.08], [-6.57, 6.02, 34.52], [-4.33, 6.17, 33.99], [1.79, 2.1, 32.87], [-5.44, 7.35, 32.3], [-3.68, 5.44, 31.66], [-5.94, 5.32, 31.02], [-6.09, 8.11, 30.02], [1.15, 2.88, 29.4], [-6.57, 6.03, 28.83], [-4.32, 6.18, 28.2], [-7.6, 7.16, 27.14], [-5.33, 7.53, 26.61], [-3.83, 5.39, 25.95], [-6.11, 5.62, 25.49], [-2.54, 4.27, 35.64], [-4.74, 4.07, 35.08], [-3.01, 2.19, 34.52], [-0.76, 2.33, 33.99], [-4.14, 3.37, 32.87], [-1.88, 3.51, 32.3], [-0.12, 1.6, 31.66], [-2.38, 1.48, 31.02], [-2.57, 4.27, 30.01], [-4.83, 4.1, 29.36], [-3.03, 2.22, 28.77], [-0.78, 2.38, 28.2], [-4.17, 3.35, 27.1], [-1.98, 3.39, 26.46], [0.01, 1.73, 26.0], [-2.11, 1.2, 25.34], [-8.48, 5.55, 35.64], [3.57, 5.35, 35.08], [-4.2, 8.58, 34.52], [-6.7, 3.61, 33.99], [4.17, 4.65, 32.87], [-7.82, 4.79, 32.3], [-1.31, 8.0, 31.66], [-3.56, 7.88, 31.02], [-8.51, 5.53, 30.02], [3.47, 5.41, 29.34], [-4.21, 8.64, 28.74], [-1.96, 8.72, 28.05], [4.05, 4.74, 27.03], [-7.98, 4.66, 26.4], [-5.9, 3.26, 25.65], [-3.32, 7.59, 25.47], [-0.17, 6.82, 35.64], [-2.37, 6.63, 35.08], [-0.64, 4.74, 34.52], [1.61, 4.89, 33.99], [-1.77, 5.93, 32.87], [0.49, 6.07, 32.3], [2.26, 4.16, 31.66], [-0.0, 4.04, 31.02], [-0.17, 6.79, 30.03], [-2.39, 6.72, 29.33], [-0.69, 4.78, 28.75], [1.52, 4.99, 28.09], [-1.72, 5.84, 26.9], [0.49, 6.21, 26.12], [2.05, 4.06, 25.91], [-0.12, 3.96, 25.27]], "relaxed_positions_A": [[-1.61, 6.13, 7.56], [-5.51, 3.57, 7.56], [-0.13, 5.24, 7.97], [-2.24, 7.79, 7.97], [-3.3, 9.27, 8.48], [-3.82, 6.71, 8.48], [-2.39, 5.59, 9.25], [-4.73, 8.15, 9.25], [-5.48, 4.85, 9.7], [-1.64, 7.41, 9.7], [-4.01, 8.23, 10.98], [-3.11, 5.68, 10.98], [-2.37, 7.46, 11.36], [-4.75, 4.91, 11.36], [-0.92, 6.35, 12.07], [-6.2, 3.79, 12.07], [-4.75, 7.79, 12.78], [-2.37, 5.23, 12.78], [-3.1, 7.02, 13.13], [-4.02, 9.58, 13.13], [-1.65, 5.32, 14.48], [-0.73, 7.88, 14.48], [-4.75, 4.55, 14.83], [-2.37, 7.11, 14.83], [-3.29, 8.55, 15.54], [-3.83, 6.0, 15.54], [-7.12, 4.88, 16.25], [-4.75, 7.44, 16.25], [-5.48, 4.11, 16.61], [-1.65, 6.67, 16.61], [-4.02, 7.53, 17.95], [-7.85, 4.97, 17.95], [-2.37, 6.76, 18.31], [-4.75, 4.2, 18.31], [-0.92, 5.64, 19.0], [-1.46, 8.2, 19.01], [-4.75, 7.08, 19.72], [-7.13, 4.52, 19.72], [-3.1, 6.31, 20.09], [-4.03, 8.88, 20.09], [-6.39, 4.6, 21.42], [-0.7, 7.17, 21.4], [-4.75, 3.81, 21.82], [-2.33, 6.4, 21.78], [-3.29, 7.83, 22.47], [-3.84, 5.26, 22.56], [-7.08, 4.15, 23.12], [-4.76, 6.79, 23.15], [-5.55, 3.3, 23.56], [-1.64, 5.89, 23.46], [-6.36, 6.13, 7.56], [-5.51, 8.69, 7.56], [-4.88, 5.24, 7.97], [-6.99, 7.79, 7.97], [1.44, 4.15, 8.48], [0.93, 1.6, 8.48], [-7.14, 5.59, 9.25], [0.02, 3.03, 9.25], [4.01, 4.85, 9.7], [-6.39, 7.41, 9.7], [0.74, 3.12, 10.98], [-7.86, 5.68, 10.98], [-7.12, 7.46, 11.36], [-4.75, 10.02, 11.36], [-5.67, 6.35, 12.07], [3.29, 3.79, 12.07], [0.0, 2.68, 12.78], [-7.12, 5.23, 12.78], [1.65, 1.91, 13.13], [0.73, 4.47, 13.13], [-6.4, 5.32, 14.48], [-5.48, 7.88, 14.48], [-4.75, 9.67, 14.83], [-7.12, 7.11, 14.83], [1.45, 3.44, 15.54], [-8.58, 6.0, 15.54], [2.37, 4.88, 16.25], [0.0, 2.32, 16.25], [-5.48, 9.23, 16.61], [-6.4, 6.67, 16.61], [0.73, 2.41, 17.95], [1.65, 4.97, 17.95], [-7.12, 6.76, 18.31], [-4.75, 9.32, 18.31], [-5.67, 5.64, 19.01], [-6.21, 8.2, 19.01], [-0.01, 1.97, 19.73], [2.38, 4.53, 19.72], [-7.86, 6.31, 20.1], [0.74, 3.76, 20.1], [3.09, 4.61, 21.41], [-5.48, 7.12, 21.39], [-4.78, 8.97, 21.8], [-7.12, 6.4, 21.78], [1.45, 2.7, 22.58], [-8.54, 5.27, 22.59], [2.44, 4.13, 23.31], [0.01, 1.64, 23.25], [-5.47, 8.45, 23.45], [-6.31, 5.87, 23.58], [-1.61, 1.02, 7.56], [-0.77, 3.57, 7.56], [-0.13, 0.12, 7.97], [-2.24, 2.68, 7.97], [-3.3, 4.15, 8.48], [0.93, 6.71, 8.48], [2.36, 5.59, 9.25], [-4.73, 3.03, 9.25], [-0.73, 4.85, 9.7], [-1.64, 2.29, 9.7], [-4.01, 3.12, 10.98], [1.64, 5.68, 10.98], [-2.37, 2.35, 11.36], [-0.0, 4.91, 11.36], [-0.92, 1.23, 12.07], [-1.45, 3.79, 12.07], [-4.75, 2.68, 12.78], [2.37, 5.23, 12.78], [-3.1, 1.91, 13.13], [-4.02, 4.47, 13.13], [3.1, 5.32, 14.48], [-0.73, 2.76, 14.48], [0.0, 4.55, 14.83], [-2.37, 2.0, 14.83], [-3.29, 3.44, 15.54], [0.92, 6.0, 15.54], [-2.37, 4.88, 16.25], [0.0, 7.44, 16.25], [-0.73, 4.11, 16.61], [-1.65, 1.56, 16.61], [-4.02, 2.41, 17.95], [-3.1, 4.97, 17.95], [-2.37, 1.64, 18.31], [0.0, 4.2, 18.31], [-0.92, 0.53, 19.01], [-1.45, 3.08, 19.01], [0.0, 7.09, 19.72], [-2.38, 4.52, 19.71], [1.64, 6.32, 20.09], [-4.02, 3.76, 20.1], [-1.65, 4.58, 21.37], [-0.71, 2.05, 21.44], [0.02, 3.86, 21.79], [-2.38, 1.27, 21.8], [-3.3, 2.72, 22.62], [0.94, 5.28, 22.58], [-2.35, 4.25, 23.14], [-0.08, 6.73, 23.28], [-0.75, 3.42, 23.5], [3.14, 5.94, 23.49], [-6.16, 8.11, 35.72], [1.13, 2.8, 35.16], [-6.63, 6.03, 34.6], [-4.39, 6.18, 34.07], [1.73, 2.1, 32.95], [-5.5, 7.35, 32.38], [-3.74, 5.45, 31.74], [-6.0, 5.33, 31.1], [-6.18, 8.09, 30.09], [1.04, 2.84, 29.49], [-6.63, 6.01, 28.91], [-4.37, 6.17, 28.24], [-7.66, 7.19, 27.26], [-5.37, 7.53, 26.62], [-3.96, 5.32, 26.03], [-6.26, 5.67, 25.53], [-2.6, 4.27, 35.72], [-4.8, 4.08, 35.16], [-3.07, 2.19, 34.6], [-0.82, 2.34, 34.07], [-4.2, 3.38, 32.95], [-1.94, 3.52, 32.38], [-0.18, 1.61, 31.74], [-2.44, 1.49, 31.1], [-2.64, 4.25, 30.08], [-4.9, 4.09, 29.41], [-3.11, 2.18, 28.84], [-0.87, 2.4, 28.2], [-4.27, 3.31, 27.18], [-2.13, 3.23, 26.37], [-0.02, 1.68, 26.04], [-2.13, 1.1, 25.32], [-8.54, 5.55, 35.72], [3.51, 5.36, 35.16], [-4.26, 8.59, 34.6], [-6.76, 3.62, 34.07], [4.11, 4.66, 32.95], [-7.88, 4.79, 32.38], [-1.37, 8.0, 31.74], [-3.62, 7.88, 31.1], [-8.58, 5.49, 30.09], [3.4, 5.41, 29.41], [-4.29, 8.61, 28.8], [-2.05, 8.71, 28.11], [3.99, 4.72, 27.11], [-8.08, 4.56, 26.39], [-5.96, 3.29, 25.66], [-3.31, 7.46, 25.48], [-0.23, 6.83, 35.72], [-2.43, 6.64, 35.16], [-0.7, 4.75, 34.6], [1.55, 4.9, 34.07], [-1.83, 5.94, 32.95], [0.43, 6.07, 32.38], [2.2, 4.17, 31.74], [-0.06, 4.05, 31.1], [-0.25, 6.79, 30.12], [-2.49, 6.71, 29.44], [-0.75, 4.83, 28.86], [1.46, 4.92, 28.13], [-1.75, 5.67, 26.86], [0.47, 6.2, 26.19], [2.02, 4.02, 25.93], [-0.17, 3.92, 25.32]], "largest_force_eV_per_A": 0.045}, "run_times": ["structure search with the learned potential PET-MAD and D3 (214 atoms): 917 s on 16 vCPUs (AMD EPYC).", "r²SCAN+rVV10 potentials and edges of a bulk crystal in our DFT code (10 atoms): 8 s on 16 vCPUs (AMD EPYC).", "HSE06 band edges of a bulk crystal in our DFT code (10 atoms): 20 s on 16 vCPUs (Intel Xeon).", "r²SCAN+rVV10 relaxation of a slab in our DFT code, 3 runs (64 to 214 atoms): 113 to 1,927 s each on 16 vCPUs (AMD EPYC).", "r²SCAN+rVV10 single point of a slab in our DFT code (214 atoms): 401 s on 60 vCPUs (Intel Xeon).", "r²SCAN+rVV10 single point of a slab in our DFT code, 2 runs (64 to 150 atoms): 124 to 130 s each on 16 vCPUs (AMD EPYC, Intel Xeon)."]}